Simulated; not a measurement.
{"material": "C2/c CaGa₄O₇(20-1) on P6₃/mmc WSe₂(0001)", "family": "junctions of semiconductors and insulators", "design": {"substrate": "WSe2", "film": "CaGa4O7", "fit": 1}, "method": "One abrupt interface between two stoichiometric slabs in vacuum, at 0 K, with the film strained to the substrate. Indices are on the axes of each space group's standard setting. Each crystal was relaxed beforehand in r²SCAN+rVV10 in VASP. The learned potential PET-MAD ranked its faces and endings, and with D3 chose the arrangement, and but for magnetic metals and some other magnets set the film's thinning and inner displacements and each slab's far face, which DFT holds as they are. r²SCAN+rVV10 in our DFT code (PAW, 480 eV, dipole correction) relaxed up to 6 Å on each side of the interface, and the same atoms of each slab alone, for up to three pairs of endings. The values are those of the pair with the highest work of separation less the cost of its two cuts, which is the potential's less what the bare slabs gain in DFT. Band edges are those of the unstrained bulk crystals in HSE06, plus any spin–orbit shift from r²SCAN in VASP, lined up by the atoms' potentials in each slab's middle, and followed to the interface along any field there.", "check_against_measurements": {"summary": "The valence offsets were compared with published measurements on 103 pairs, whatever face was measured, and the conduction offsets on 40, many of them derived from measured gaps. They were 0.91 and 0.93 eV off (root mean square). Half of the valence offsets were within 0.38 eV, but 19 missed by over 1 eV, and the worst by 3.9 eV. Sorted afterwards, those with a face that is said to be made neutral by a partly filled plane, or with a warning of a field, did no better than predicting no change, and those with a gap of over 6 eV were about 1.2 eV off. The work and the dipole are unchecked. About a fifth of the library was added after this comparison: most of its magnets, ordered alloys and semimetals, every crystal of over 24 atoms, and those with Pr, Nd or a noble gas.", "properties": {"valence offset": {"bar": "missed, with a mean error in a change of 0.92 eV, against a bar of 0.35 and 1.76 for predicting no change", "least_change_taken_as_resolved": "0.95 eV"}, "conduction offset": {"bar": "missed, with a mean error in a change of 0.70 eV, against a bar of 0.35 and 1.42 for predicting no change", "least_change_taken_as_resolved": "0.95 eV"}}}, "warnings": ["Nothing tests how far the two crystals would react in time, or whether this interface could be grown. Other faces, endings or oxygen contents can give very different values."], "caution": "Some of these results are doubtful; see the notes after them.", "substrate": {"formula": "WSe2", "space_group": "P6_3/mmc", "lattice_lengths_A": [3.299, 3.299, 13.083], "face": "(0001)", "cells_in_the_ending": 1, "outer_planes_before_relaxing": "Se, W at 1.7 Å", "on_the_relaxed_bare_face": "each element's outermost atom lies at a depth of 0.0 Å for Se and 1.7 Å for W", "hse06_gap_eV": 1.42, "r2scan_rvv10_gap_without_spin_orbit_coupling_eV": 1.12, "spin_orbit_coupling_included": true, "bare_ionisation_energy_eV": 5.12, "bare_electron_affinity_eV": 3.7}, "film": {"formula": "CaGa4O7", "space_group": "C2/c", "lattice_lengths_A": [13.099, 9.117, 5.619], "face": "(20-1)", "cells_in_the_ending": 1, "outer_planes_before_relaxing": "Ga₂, O₂ at 0.6 Å, CaO₂ at 1.1 Å, O₂ at 1.6 Å (the cut goes through a plane of Ga₄, and leaves it partly filled, with Ga₂)", "on_the_relaxed_bare_face": "each element's outermost atom lies at a depth of 0.0 Å for O, 0.4 Å for Ca and 0.4 Å for Ga", "note": "The lattice lengths are the unstrained crystal's, and the bare levels the strained film's.", "hse06_gap_eV": 4.48, "r2scan_rvv10_gap_without_spin_orbit_coupling_eV": 3.27, "spin_orbit_coupling_included": true, "bare_ionisation_energy_eV": 7.36, "bare_electron_affinity_eV": 2.88}, "fit": "1 cell of CaGa₄O₇(20-1) on 7 of WSe₂(0001), with [112] along [5-4-10], in 66.0 Å² and 180 atoms; the film is strained by +1.4% and −4.3% in the plane and +1.4% along its normal", "values": {"valence_offset_eV": -1.84, "conduction_offset_eV": 1.23, "work_of_separation_J_per_m2": 0.39, "shortest_distance_across_A": 2.93, "interface_dipole_eV": 0.4, "alignment": "straddling (type I), with the lower conduction edge in WSe₂ and the higher valence edge in WSe₂"}, "standard_errors": {}, "definitions": {"valence_offset_eV": "The film's valence edge less the substrate's.", "conduction_offset_eV": "The film's conduction edge less the substrate's.", "work_of_separation_J_per_m2": "The energy to part the interface into two relaxed slabs, with the film still strained.", "shortest_distance_across_A": "The shortest distance between an atom of the substrate and one of the film.", "interface_dipole_eV": "How far joining raises the film's levels against the substrate's, from where a common vacuum level puts them."}, "search": ["the learned potential PET-MAD, with D3's dispersion, relaxed 32 placings, and has a work of separation of 0.40 J/m² for this one", "WSe₂ ends, before relaxing and in one cell of its face, in Se, W at 1.7 Å", "CaGa₄O₇ ends, before relaxing and in one cell of its face, in Ga₂, O₂ at 0.6 Å, CaO₂ at 1.1 Å, O₂ at 1.6 Å (the cut goes through a plane of Ga₄, and leaves it partly filled, with Ga₂)"], "other_endings": [], "bonding": "shortest distance across 2.93 Å (Ga–Se, the film's atom first); contacts within 1.17 times their covalent radii and 0.7 Å of both atoms' shortest: Ca–Se 1.5 per nm² at 3.12 Å", "structure": {"cell_A": [[-1.65, 8.572, 0.0], [-6.599, -5.715, 0.0], [0.0, 0.0, 60.48]], "symbols": "Se W Se Se W Se Se W Se Se W Se Se W Se Se W Se Se W Se Se W Se Se W Se Se W Se Se W Se Se W Se Se W Se Se W Se Se W Se Se W Se Se W Se Se W Se Se W Se Se W Se Se W Se Se W Se Se W Se Se W Se Se W Se Se W Se Se W Se Se W Se Ga Ga O O O Ca O O O O Ga Ga Ga Ga O O O Ca O O O O Ga Ga Ga Ga O O O Ca O O O O Ga Ga Ga Ga O O O Ca O O O O Ga Ga Ga Ga O O O Ca O O O O Ga Ga Ga Ga O O O Ca O O O O Ga Ga Ga Ga O O O Ca O O O O Ga Ga Ga Ga O O O Ca O O O O Ga Ga", "substrate_atoms": 84, "positions_from_the_learned_potential_A": [[-3.29, -1.91, 7.81], [-4.95, -0.96, 9.48], [-3.3, -1.91, 11.14], [-4.95, -0.95, 14.45], [-3.3, -1.9, 16.12], [-4.95, -0.95, 17.79], [-3.3, -1.9, 21.0], [-4.95, -0.95, 22.66], [-3.3, -1.9, 24.33], [-4.88, -0.99, 27.64], [-3.24, -1.94, 29.3], [-4.88, -0.99, 30.96], [-4.94, 0.95, 7.81], [-6.59, 1.9, 9.48], [-4.95, 0.95, 11.14], [-6.6, 1.9, 14.45], [-4.95, 0.95, 16.12], [-6.6, 1.9, 17.79], [-4.95, 0.95, 21.0], [-6.6, 1.9, 22.66], [-4.95, 0.95, 24.33], [-6.53, 1.87, 27.65], [-4.89, 0.91, 29.3], [-6.51, 1.85, 30.99], [-1.64, 0.95, 7.81], [-3.3, 1.9, 9.48], [-1.65, 0.95, 11.14], [-3.3, 1.9, 14.45], [-1.65, 0.95, 16.12], [-3.3, 1.9, 17.79], [-1.65, 0.95, 21.0], [-3.3, 1.9, 22.66], [-1.65, 0.95, 24.33], [-3.23, 1.87, 27.64], [-1.56, 0.93, 29.31], [-3.24, 1.88, 30.93], [-3.29, 3.8, 7.81], [-4.95, 4.76, 9.48], [-3.3, 3.8, 11.14], [-4.95, 4.76, 14.45], [-3.3, 3.81, 16.12], [-4.95, 4.76, 17.79], [-3.3, 3.81, 21.0], [-4.95, 4.76, 22.66], [-3.3, 3.81, 24.33], [-4.88, 4.72, 27.65], [-3.23, 3.79, 29.3], [-4.87, 4.74, 30.96], [-6.59, 3.8, 7.81], [-6.59, -3.82, 9.48], [-6.59, 3.8, 11.14], [-6.6, -3.81, 14.45], [-6.6, 3.81, 16.12], [-6.6, -3.81, 17.79], [-6.6, 3.81, 21.0], [-6.6, -3.81, 22.66], [-6.6, 3.81, 24.33], [-6.52, -3.85, 27.66], [-6.52, 3.78, 29.33], [-6.52, -3.84, 30.98], [-6.59, -1.91, 7.81], [-1.65, 4.76, 9.48], [-6.59, -1.91, 11.14], [-1.65, 4.76, 14.45], [-6.6, -1.9, 16.12], [-1.65, 4.76, 17.79], [-6.6, -1.9, 21.0], [-1.65, 4.76, 22.66], [-6.6, -1.9, 24.33], [-1.57, 4.73, 27.65], [-6.53, -1.94, 29.31], [-1.58, 4.71, 30.98], [-1.64, 6.66, 7.81], [-1.65, -0.96, 9.48], [-1.65, 6.66, 11.14], [-1.65, -0.95, 14.45], [-1.65, 6.67, 16.12], [-1.65, -0.95, 17.79], [-1.65, 6.67, 21.0], [-1.65, -0.95, 22.66], [-1.65, 6.67, 24.33], [-1.57, -0.99, 27.66], [-1.56, 6.61, 29.33], [-1.58, -0.99, 30.95], [-6.68, -1.16, 51.61], [-1.36, 2.0, 51.65], [-7.12, -2.48, 52.67], [-3.02, 2.49, 51.19], [-0.45, 0.69, 50.95], [-3.55, 4.89, 50.71], [-1.24, 5.75, 50.91], [-5.35, -0.72, 50.49], [-4.12, -3.56, 50.21], [-2.38, -1.53, 50.21], [-4.1, -1.86, 49.65], [-6.63, 0.57, 49.57], [-1.26, -0.27, 49.66], [-3.62, 2.05, 49.49], [-5.41, 1.86, 49.29], [-3.38, 3.74, 48.78], [-2.41, 0.89, 48.66], [-6.48, 3.8, 48.54], [-1.49, 7.72, 48.6], [-7.1, -0.39, 48.05], [-4.42, -1.61, 47.85], [-6.58, -3.46, 47.66], [-6.13, -1.75, 47.22], [-1.56, 6.56, 47.15], [-1.54, 1.53, 47.14], [-3.55, 4.14, 47.04], [-3.09, 5.84, 46.59], [-5.3, 4.1, 46.47], [-2.58, 2.77, 46.22], [-3.19, -1.39, 45.96], [-1.48, 0.12, 45.95], [-7.23, 1.51, 45.68], [-6.34, -1.34, 45.44], [-4.29, 0.53, 45.24], [-6.04, 0.36, 44.8], [-1.76, 8.44, 44.77], [-3.3, 1.94, 44.72], [-5.62, 4.3, 44.69], [-5.72, -4.44, 44.25], [-3.67, -2.56, 44.05], [-4.43, 3.15, 43.81], [-6.82, -2.52, 43.53], [-1.93, 1.68, 43.54], [-2.49, 7.61, 43.27], [-6.4, 0.55, 43.02], [-1.98, 4.54, 42.83], [-1.54, 6.25, 42.39], [-1.87, 0.31, 42.35], [-3.51, 3.78, 42.31], [-3.84, -2.16, 42.27], [-3.4, -0.46, 41.82], [-5.58, -2.18, 41.64], [-4.55, 5.04, 41.39], [-5.16, 0.88, 41.12], [-3.45, 2.4, 41.12], [-0.95, 0.93, 40.84], [-1.72, 6.64, 40.61], [-6.26, 2.81, 40.4], [-8.01, 2.64, 39.96], [-2.08, 2.14, 39.93], [-5.27, 4.21, 39.88], [-5.94, -1.99, 39.85], [-1.09, 3.55, 39.41], [-5.64, -0.29, 39.21], [-4.75, -3.15, 38.97], [-2.19, 5.47, 38.7], [-3.9, 3.96, 38.7], [-2.79, 1.37, 38.37], [-0.09, -0.04, 38.21], [-2.32, -1.75, 38.06], [-1.85, -0.06, 37.65], [-3.85, 2.67, 37.4], [-3.84, -2.5, 37.46], [-5.8, 0.12, 37.44], [-5.39, 1.82, 36.96], [-7.55, -0.08, 36.83], [-4.72, -1.11, 36.53], [-7.11, 3.21, 36.33], [-5.25, 4.64, 36.34], [-2.86, 2.93, 35.83], [-1.53, 0.25, 35.88], [-6.22, -3.24, 35.66], [-1.29, 2.0, 35.35], [-4.77, 4.96, 34.59], [-5.48, -1.74, 34.9], [-1.51, 5.86, 35.11], [-3.14, 5.78, 34.4], [-7.52, 1.86, 34.49], [-6.69, -0.61, 34.1], [-2.34, -0.61, 33.93], [-4.06, -2.2, 33.88], [-5.0, 3.32, 33.75], [-1.81, 1.87, 33.58], [-4.31, 0.72, 33.86], [-3.49, 2.38, 34.05], [-6.01, 1.22, 33.75]], "relaxed_positions_A": [[-3.29, -1.91, 7.81], [-4.95, -0.96, 9.48], [-3.3, -1.91, 11.14], [-4.95, -0.95, 14.45], [-3.3, -1.9, 16.12], [-4.95, -0.95, 17.79], [-3.3, -1.9, 21.0], [-4.95, -0.95, 22.66], [-3.3, -1.9, 24.33], [-4.89, -0.99, 27.62], [-3.24, -1.94, 29.29], [-4.89, -0.99, 30.96], [-4.94, 0.95, 7.81], [-6.59, 1.9, 9.48], [-4.95, 0.95, 11.14], [-6.6, 1.9, 14.45], [-4.95, 0.95, 16.12], [-6.6, 1.9, 17.79], [-4.95, 0.95, 21.0], [-6.6, 1.9, 22.66], [-4.95, 0.95, 24.33], [-6.54, 1.88, 27.65], [-4.88, 0.91, 29.28], [-6.51, 1.85, 30.97], [-1.64, 0.95, 7.81], [-3.3, 1.9, 9.48], [-1.65, 0.95, 11.14], [-3.3, 1.9, 14.45], [-1.65, 0.95, 16.12], [-3.3, 1.9, 17.79], [-1.65, 0.95, 21.0], [-3.3, 1.9, 22.66], [-1.65, 0.95, 24.33], [-3.23, 1.87, 27.62], [-1.57, 0.93, 29.3], [-3.24, 1.88, 30.92], [-3.29, 3.8, 7.81], [-4.95, 4.76, 9.48], [-3.3, 3.8, 11.14], [-4.95, 4.76, 14.45], [-3.3, 3.81, 16.12], [-4.95, 4.76, 17.79], [-3.3, 3.81, 21.0], [-4.95, 4.76, 22.66], [-3.3, 3.81, 24.33], [-4.89, 4.73, 27.62], [-3.24, 3.79, 29.28], [-4.87, 4.75, 30.96], [-6.59, 3.8, 7.81], [-6.59, -3.82, 9.48], [-6.59, 3.8, 11.14], [-6.6, -3.81, 14.45], [-6.6, 3.81, 16.12], [-6.6, -3.81, 17.79], [-6.6, 3.81, 21.0], [-6.6, -3.81, 22.66], [-6.6, 3.81, 24.33], [-6.52, -3.84, 27.63], [-6.53, 3.79, 29.31], [-6.53, -3.84, 30.98], [-6.59, -1.91, 7.81], [-1.65, 4.76, 9.48], [-6.59, -1.91, 11.14], [-1.65, 4.76, 14.45], [-6.6, -1.9, 16.12], [-1.65, 4.76, 17.79], [-6.6, -1.9, 21.0], [-1.65, 4.76, 22.66], [-6.6, -1.9, 24.33], [-1.58, 4.73, 27.63], [-6.53, -1.94, 29.3], [-1.59, 4.71, 30.98], [-1.64, 6.66, 7.81], [-1.65, -0.96, 9.48], [-1.65, 6.66, 11.14], [-1.65, -0.95, 14.45], [-1.65, 6.67, 16.12], [-1.65, -0.95, 17.79], [-1.65, 6.67, 21.0], [-1.65, -0.95, 22.66], [-1.65, 6.67, 24.33], [-1.57, -0.98, 27.64], [-1.58, 6.62, 29.31], [-1.59, -0.98, 30.95], [-6.69, -1.15, 51.6], [-1.37, 2.0, 51.65], [-7.13, -2.48, 52.66], [-3.03, 2.5, 51.18], [-0.46, 0.69, 50.94], [-3.56, 4.9, 50.7], [-1.25, 5.76, 50.91], [-5.36, -0.72, 50.48], [-4.13, -3.56, 50.2], [-2.39, -1.53, 50.2], [-4.11, -1.85, 49.64], [-6.64, 0.58, 49.56], [-1.27, -0.27, 49.65], [-3.63, 2.05, 49.48], [-5.42, 1.87, 49.28], [-3.39, 3.74, 48.78], [-2.42, 0.9, 48.65], [-6.49, 3.8, 48.53], [-1.5, 7.72, 48.59], [-7.11, -0.39, 48.04], [-4.43, -1.6, 47.84], [-6.59, -3.46, 47.65], [-6.14, -1.74, 47.21], [-1.57, 6.57, 47.14], [-1.55, 1.53, 47.13], [-3.56, 4.15, 47.03], [-3.1, 5.84, 46.59], [-5.31, 4.1, 46.47], [-2.58, 2.77, 46.22], [-3.2, -1.39, 45.95], [-1.49, 0.13, 45.95], [-7.24, 1.52, 45.67], [-6.35, -1.34, 45.44], [-4.3, 0.54, 45.23], [-6.05, 0.37, 44.79], [-1.77, 8.44, 44.77], [-3.31, 1.94, 44.71], [-5.63, 4.31, 44.68], [-5.73, -4.44, 44.24], [-3.67, -2.56, 44.04], [-4.44, 3.15, 43.8], [-6.82, -2.51, 43.53], [-1.94, 1.69, 43.53], [-2.49, 7.61, 43.26], [-6.41, 0.56, 43.01], [-1.99, 4.55, 42.82], [-1.55, 6.25, 42.38], [-1.87, 0.31, 42.34], [-3.52, 3.78, 42.3], [-3.84, -2.16, 42.26], [-3.41, -0.46, 41.81], [-5.58, -2.18, 41.63], [-4.55, 5.05, 41.38], [-5.17, 0.89, 41.11], [-3.46, 2.4, 41.11], [-0.96, 0.93, 40.83], [-1.72, 6.65, 40.6], [-6.27, 2.81, 40.39], [-8.02, 2.64, 39.95], [-2.09, 2.14, 39.93], [-5.28, 4.22, 39.87], [-5.95, -1.99, 39.84], [-1.1, 3.55, 39.4], [-5.64, -0.28, 39.2], [-4.76, -3.14, 38.96], [-2.2, 5.48, 38.69], [-3.91, 3.96, 38.69], [-2.8, 1.38, 38.36], [-0.1, -0.04, 38.2], [-2.33, -1.75, 38.05], [-1.86, -0.06, 37.64], [-3.86, 2.68, 37.38], [-3.85, -2.51, 37.45], [-5.79, 0.12, 37.43], [-5.39, 1.82, 36.93], [-7.55, -0.08, 36.82], [-4.71, -1.11, 36.51], [-7.12, 3.22, 36.34], [-5.25, 4.64, 36.33], [-2.86, 2.93, 35.81], [-1.53, 0.25, 35.87], [-6.22, -3.24, 35.66], [-1.29, 2.01, 35.34], [-4.78, 4.95, 34.58], [-5.48, -1.74, 34.89], [-1.52, 5.86, 35.11], [-3.15, 5.78, 34.39], [-7.53, 1.87, 34.49], [-6.69, -0.6, 34.11], [-2.35, -0.62, 33.95], [-4.06, -2.21, 33.86], [-5.0, 3.32, 33.72], [-1.81, 1.88, 33.57], [-4.3, 0.72, 33.85], [-3.49, 2.38, 34.04], [-6.01, 1.23, 33.79]], "largest_force_eV_per_A": 0.06}, "notes_on_the_results": {"warnings": ["CaGa₄O₇'s bare levels, and so the dipole, are those of its partly filled plane, and may be far from a real surface's. So may the line-up, where the crystals hardly bond.", "The joined cell has rearranged, moving an atom of Ga in CaGa₄O₇ by 1.9 Å, and another search could end elsewhere.", "Alone, the slab of CaGa₄O₇ has rearranged, moving an atom of Ga by 2.2 Å, much as in the joined cell. Its bare levels are that slab's, and the work is measured against it."]}, "run_times": ["structure search with the learned potential PET-MAD and D3 (180 atoms): 354 s on 16 vCPUs (Intel Xeon).", "r²SCAN+rVV10 potentials and edges of a bulk crystal in our DFT code, 2 runs (6 to 24 atoms): 6 to 10 s each on 16 vCPUs (AMD EPYC).", "HSE06 band edges of a bulk crystal in our DFT code (6 atoms): 15 s on 16 vCPUs (AMD EPYC).", "HSE06 band edges of a bulk crystal in our DFT code (24 atoms): 11 s on 60 vCPUs (AMD EPYC).", "r²SCAN+rVV10 relaxation of a slab in our DFT code, 3 runs (84 to 180 atoms): 51 to 411 s each on 16 vCPUs (AMD EPYC).", "r²SCAN+rVV10 single point of a slab in our DFT code (180 atoms): 306 s on 60 vCPUs (Intel Xeon).", "r²SCAN+rVV10 single point of a slab in our DFT code, 2 runs (84 to 96 atoms): 106 to 159 s each on 16 vCPUs (AMD EPYC)."]}